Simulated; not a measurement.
{"material": "I4/mmm Sr₄P₂O(001) on Cm AlGa₃N₄(010) [wurtzite (11-20)]", "family": "junctions of semiconductors and insulators", "design": {"substrate": "AlGa3N4", "film": "Sr4P2O", "fit": 1}, "method": "One abrupt interface between two stoichiometric slabs in vacuum, at 0 K, with the film strained to the substrate. Indices are on the axes of each space group's standard setting. Each crystal was relaxed beforehand in r²SCAN+rVV10 in VASP. The learned potential PET-MAD ranked its faces and endings, and with D3 chose the arrangement, and but for magnetic metals and some other magnets set the film's thinning and inner displacements and each slab's far face, which DFT holds as they are. r²SCAN+rVV10 in our DFT code (PAW, 480 eV, dipole correction) relaxed up to 6 Å on each side of the interface, and the same atoms of each slab alone, for up to three pairs of endings. The values are those of the pair with the highest work of separation less the cost of its two cuts, which is the potential's less what the bare slabs gain in DFT. Band edges are those of the unstrained bulk crystals in HSE06, plus any spin–orbit shift from r²SCAN in VASP, lined up by the atoms' potentials in each slab's middle, and followed to the interface along any field there.", "check_against_measurements": {"summary": "The valence offsets were compared with published measurements on 103 pairs, whatever face was measured, and the conduction offsets on 40, many of them derived from measured gaps. They were 0.91 and 0.93 eV off (root mean square). Half of the valence offsets were within 0.38 eV, but 19 missed by over 1 eV, and the worst by 3.9 eV. Sorted afterwards, those with a face that is said to be made neutral by a partly filled plane, or with a warning of a field, did no better than predicting no change, and those with a gap of over 6 eV were about 1.2 eV off. The work and the dipole are unchecked. About a fifth of the library was added after this comparison: most of its magnets, ordered alloys and semimetals, every crystal of over 24 atoms, and those with Pr, Nd or a noble gas.", "properties": {"valence offset": {"bar": "missed, with a mean error in a change of 0.92 eV, against a bar of 0.35 and 1.76 for predicting no change", "least_change_taken_as_resolved": "0.95 eV"}, "conduction offset": {"bar": "missed, with a mean error in a change of 0.70 eV, against a bar of 0.35 and 1.42 for predicting no change", "least_change_taken_as_resolved": "0.95 eV"}}}, "known_limit": "Our DFT code often warns that a k-mesh, which is shifted off Γ, lacks the crystal's symmetry. For 107 bulk crystals with that warning, the HSE06 gaps were within 0.1 eV of VASP's. Its effect on the slabs is untested.", "warnings": ["AlGa₃N₄ is a small ordered cell, which stands for a crystal whose mixed atoms are usually disordered. Its gap and band edges may differ from a random one's by a few tenths of an eV.", "Nothing tests how far the two crystals would react in time, or whether this interface could be grown. Other faces, endings or oxygen contents can give very different values."], "substrate": {"formula": "AlGa3N4", "space_group": "Cm", "lattice_lengths_A": [11.642, 3.161, 5.475], "face": "(010)", "cells_in_the_ending": 1, "outer_planes_before_relaxing": "AlGa₃N₄, AlGa₃N₄ at 1.6 Å", "on_the_relaxed_bare_face": "each element's outermost atom lies at a depth of 0.0 Å for N, 0.2 Å for Ga and 0.3 Å for Al", "hse06_gap_eV": 3.73, "r2scan_rvv10_gap_without_spin_orbit_coupling_eV": 2.87, "spin_orbit_coupling_included": true, "bare_ionisation_energy_eV": 6.68, "bare_electron_affinity_eV": 2.95}, "film": {"formula": "Sr4P2O", "space_group": "I4/mmm", "lattice_lengths_A": [4.796, 4.796, 15.947], "face": "(001)", "cells_in_the_ending": 1, "outer_planes_before_relaxing": "Sr, P at 0.6 Å, Sr₂O at 2.8 Å", "on_the_relaxed_bare_face": "each element's outermost atom lies at a depth of 0.0 Å for Sr, 0.6 Å for P and 2.5 Å for O", "note": "The lattice lengths are the unstrained crystal's, and the bare levels the strained film's.", "hse06_gap_eV": 1.91, "r2scan_rvv10_gap_without_spin_orbit_coupling_eV": 1.52, "spin_orbit_coupling_included": true, "bare_ionisation_energy_eV": 3.73, "bare_electron_affinity_eV": 1.83}, "fit": "5 cells of Sr₄P₂O(001) on 2 of AlGa₃N₄(010), with [120] along [101], in 112.5 Å² and 297 atoms; the film is strained by +2.1% and −4.2% in the plane and +0.7% along its normal", "values": {"valence_offset_eV": 1.65, "conduction_offset_eV": -0.17, "work_of_separation_J_per_m2": 1.01, "shortest_distance_across_A": 2.41, "interface_dipole_eV": -1.3, "alignment": "straddling (type I), with the lower conduction edge in Sr₄P₂O and the higher valence edge in Sr₄P₂O"}, "standard_errors": {}, "definitions": {"valence_offset_eV": "The film's valence edge less the substrate's.", "conduction_offset_eV": "The film's conduction edge less the substrate's.", "work_of_separation_J_per_m2": "The energy to part the interface into two relaxed slabs, with the film still strained.", "shortest_distance_across_A": "The shortest distance between an atom of the substrate and one of the film.", "interface_dipole_eV": "How far joining raises the film's levels against the substrate's, from where a common vacuum level puts them."}, "search": ["the learned potential PET-MAD, with D3's dispersion, relaxed 32 placings, and has a work of separation of 1.10 J/m² for this one", "AlGa₃N₄ ends, before relaxing and in one cell of its face, in AlGa₃N₄, AlGa₃N₄ at 1.6 Å", "Sr₄P₂O ends, before relaxing and in one cell of its face, in Sr, P at 0.6 Å, Sr₂O at 2.8 Å", "AlGa₃N₄'s indices are on its ordered cell's axes, and its (010) is the (11-20) face of its parent wurtzite"], "other_endings": [], "bonding": "shortest distance across 2.41 Å (Sr–N, the film's atom first); contacts within 1.17 times their covalent radii and 0.7 Å of both atoms' shortest: Sr–N 7.1 per nm² at 2.41–2.89 Å, P–Ga 1.8 per nm² at 2.48–2.61 Å, P–Al 0.9 per nm² at 2.65 Å, Sr–Ga 3.6 per nm² at 3.05–3.25 Å", "structure": {"cell_A": [[0.001, 10.274, 0.0], [-10.951, 0.0, 0.0], [0.0, 0.0, 56.0]], "symbols": "Ga Ga Ga Al N N N N Ga Ga Ga Al N N N N Ga Ga Ga Al N N N N Ga Ga Ga Al N N N N Ga Ga Ga Al N N N N Ga Ga Ga Al N N N N Ga Ga Ga Al N N N N Ga Ga Ga Al N N N N Ga Ga Ga Al N N N N Ga Ga Ga Al N N N N Ga Ga Ga Al N N N N Ga Ga Ga Al N N N N Ga Ga Ga Al N N N N Ga Ga Ga Al N N N N Ga Ga Ga Al N N N N Ga Ga Ga Al N N N N Ga Ga Ga Al N N N N Ga Ga Ga Al N N N N Ga Ga Ga Al N N N N Ga Ga Ga Al N N N N Ga Ga Ga Al N N N N Ga Ga Ga Al N N N N Ga Ga Ga Al N N N N Ga Ga Ga Al N N N N Sr P Sr Sr O P Sr Sr P Sr Sr O P Sr Sr P Sr Sr O P Sr Sr P Sr Sr O P Sr Sr P Sr Sr O P Sr Sr P Sr Sr O P Sr Sr P Sr Sr O P Sr Sr P Sr Sr O P Sr Sr P Sr Sr O P Sr Sr P Sr Sr O P Sr Sr P Sr Sr O P Sr Sr P Sr Sr O P Sr Sr P Sr Sr O P Sr Sr P Sr Sr O P Sr Sr P Sr Sr O P Sr", "substrate_atoms": 192, "positions_from_the_learned_potential_A": [[-2.94, 5.03, 7.65], [-4.39, 2.45, 7.67], [-2.92, 10.17, 7.66], [-4.38, 7.61, 7.69], [-2.72, 3.22, 7.51], [-4.6, 0.65, 7.4], [-2.76, 8.36, 7.46], [-4.57, 5.85, 7.45], [-0.03, 0.0, 8.97], [-1.81, 7.72, 8.98], [-5.49, 5.15, 8.97], [-1.81, 2.59, 9.0], [-5.44, 8.32, 9.04], [-1.83, 5.78, 9.01], [-0.04, 3.2, 9.02], [-1.83, 0.69, 9.01], [-2.74, 5.14, 10.62], [-4.56, 2.58, 10.63], [-2.74, 0.01, 10.63], [-4.55, 7.72, 10.63], [-2.69, 3.17, 10.61], [-4.58, 0.63, 10.59], [-2.76, 8.34, 10.6], [-4.57, 5.81, 10.6], [0.0, 10.27, 12.19], [-1.82, 7.72, 12.19], [-5.47, 5.16, 12.19], [-1.82, 2.59, 12.19], [-5.43, 8.31, 12.19], [-1.82, 5.77, 12.19], [-0.03, 3.21, 12.19], [-1.82, 0.69, 12.19], [-2.74, 5.14, 13.77], [-4.56, 2.58, 13.77], [-2.73, 0.02, 13.77], [-4.56, 7.72, 13.77], [-2.7, 3.17, 13.77], [-4.56, 0.64, 13.77], [-2.77, 8.34, 13.77], [-4.55, 5.83, 13.77], [0.0, 10.27, 15.35], [-1.82, 7.72, 15.35], [-5.47, 5.16, 15.35], [-1.82, 2.59, 15.35], [-5.43, 8.31, 15.35], [-1.82, 5.77, 15.35], [-0.03, 3.21, 15.35], [-1.82, 0.69, 15.35], [-2.74, 5.14, 16.93], [-4.56, 2.58, 16.93], [-2.73, 0.02, 16.93], [-4.56, 7.72, 16.93], [-2.7, 3.17, 16.93], [-4.56, 0.64, 16.93], [-2.77, 8.34, 16.93], [-4.55, 5.83, 16.93], [0.0, 10.27, 18.51], [-1.82, 7.72, 18.51], [-5.47, 5.16, 18.51], [-1.82, 2.59, 18.51], [-5.43, 8.31, 18.51], [-1.82, 5.77, 18.51], [-0.03, 3.21, 18.51], [-1.82, 0.69, 18.51], [-2.73, 5.15, 20.09], [-4.58, 2.59, 20.07], [-2.74, 0.02, 20.05], [-4.56, 7.7, 20.06], [-2.72, 3.2, 20.04], [-4.56, 0.65, 20.07], [-2.77, 8.35, 20.07], [-4.56, 5.81, 20.12], [-10.95, 0.02, 21.65], [-1.75, 7.73, 21.57], [-5.48, 5.14, 21.69], [-1.83, 2.62, 21.56], [-5.42, 8.28, 21.64], [-1.79, 5.8, 21.66], [-0.04, 3.23, 21.69], [-1.82, 0.71, 21.62], [-2.71, 5.21, 23.26], [-4.65, 2.56, 23.17], [-2.82, 0.04, 23.13], [-4.48, 7.65, 23.15], [-2.81, 3.27, 23.07], [-4.62, 0.62, 23.17], [-2.72, 8.38, 23.16], [-4.54, 5.75, 23.33], [-0.4, 0.05, 24.61], [-1.48, 7.67, 24.41], [-5.38, 4.81, 24.9], [-1.7, 2.62, 24.31], [-5.2, 8.29, 24.7], [-1.87, 5.94, 24.84], [-0.16, 3.36, 24.8], [-2.04, 0.9, 24.67], [-8.41, 5.03, 7.65], [-9.87, 2.45, 7.67], [-8.39, 10.17, 7.66], [-9.86, 7.61, 7.69], [-8.2, 3.22, 7.51], [-10.07, 0.65, 7.4], [-8.24, 8.36, 7.46], [-10.05, 5.85, 7.45], [-5.5, 0.0, 8.97], [-7.28, 7.72, 8.98], [-0.01, 5.15, 8.97], [-7.29, 2.59, 9.0], [-10.91, 8.32, 9.04], [-7.3, 5.78, 9.01], [-5.52, 3.2, 9.02], [-7.3, 0.69, 9.01], [-8.22, 5.14, 10.62], [-10.03, 2.58, 10.63], [-8.21, 0.01, 10.63], [-10.03, 7.72, 10.63], [-8.17, 3.17, 10.61], [-10.05, 0.63, 10.59], [-8.24, 8.34, 10.6], [-10.04, 5.81, 10.6], [-5.47, 10.27, 12.19], [-7.3, 7.72, 12.19], [-10.94, 5.16, 12.19], [-7.3, 2.59, 12.19], [-10.91, 8.31, 12.19], [-7.3, 5.77, 12.19], [-5.51, 3.21, 12.19], [-7.29, 0.69, 12.19], [-8.21, 5.14, 13.77], [-10.04, 2.58, 13.77], [-8.2, 0.02, 13.77], [-10.03, 7.72, 13.77], [-8.17, 3.17, 13.77], [-10.04, 0.64, 13.77], [-8.25, 8.34, 13.77], [-10.03, 5.83, 13.77], [-5.47, 10.27, 15.35], [-7.3, 7.72, 15.35], [-10.94, 5.16, 15.35], [-7.3, 2.59, 15.35], [-10.91, 8.31, 15.35], [-7.3, 5.77, 15.35], [-5.51, 3.21, 15.35], [-7.29, 0.69, 15.35], [-8.21, 5.14, 16.93], [-10.04, 2.58, 16.93], [-8.2, 0.02, 16.93], [-10.03, 7.72, 16.93], [-8.17, 3.17, 16.93], [-10.04, 0.64, 16.93], [-8.25, 8.34, 16.93], [-10.03, 5.83, 16.93], [-5.47, 10.27, 18.51], [-7.3, 7.72, 18.51], [-10.94, 5.16, 18.51], [-7.3, 2.59, 18.51], [-10.91, 8.31, 18.51], [-7.3, 5.77, 18.51], [-5.51, 3.21, 18.51], [-7.29, 0.69, 18.51], [-8.21, 5.14, 20.11], [-10.04, 2.6, 20.09], [-8.22, 0.01, 20.07], [-10.01, 7.72, 20.08], [-8.18, 3.17, 20.11], [-10.04, 0.65, 20.09], [-8.22, 8.33, 20.12], [-10.03, 5.82, 20.12], [-5.53, 10.24, 21.57], [-7.28, 7.68, 21.72], [-10.9, 5.19, 21.75], [-7.34, 2.58, 21.71], [-10.84, 8.33, 21.69], [-7.32, 5.74, 21.73], [-5.56, 3.19, 21.63], [-7.34, 0.66, 21.68], [-8.17, 5.12, 23.39], [-10.04, 2.67, 23.32], [-8.28, 10.26, 23.25], [-9.91, 7.75, 23.3], [-8.19, 3.14, 23.37], [-10.09, 0.71, 23.31], [-8.12, 8.29, 23.42], [-10.01, 5.85, 23.42], [-5.74, 10.01, 24.41], [-6.92, 7.53, 24.98], [-0.06, 5.28, 25.08], [-7.31, 2.35, 24.92], [-10.85, 8.55, 24.75], [-7.11, 5.66, 24.89], [-5.55, 2.95, 24.79], [-7.36, 0.5, 24.84], [-9.52, 9.29, 48.6], [-6.22, 8.26, 48.02], [-8.42, 7.23, 45.84], [-7.32, 0.04, 45.89], [-9.51, 9.29, 46.0], [-6.22, 8.26, 43.63], [-9.51, 9.29, 42.99], [-6.22, 8.26, 40.59], [-2.94, 7.23, 39.95], [-7.32, 0.04, 37.78], [-8.41, 7.23, 37.78], [-6.22, 8.26, 37.78], [-9.51, 9.29, 35.6], [-6.22, 8.26, 34.96], [-9.51, 9.29, 32.56], [-6.22, 8.26, 31.92], [-8.48, 7.22, 29.79], [-7.29, 0.06, 29.69], [-9.48, 9.28, 30.04], [-6.56, 8.13, 27.57], [-3.67, 7.23, 26.48], [-5.14, 1.07, 48.6], [-1.84, 0.04, 48.02], [-4.04, 9.29, 45.84], [-2.94, 2.1, 45.89], [-5.13, 1.07, 46.0], [-1.84, 0.04, 43.63], [-5.13, 1.07, 42.99], [-1.84, 0.04, 40.59], [-9.51, 9.29, 39.95], [-2.94, 2.1, 37.78], [-4.03, 9.29, 37.78], [-1.84, 0.04, 37.78], [-5.13, 1.07, 35.6], [-1.84, 0.04, 34.96], [-5.13, 1.07, 32.56], [-1.84, 0.04, 31.92], [-3.95, 9.33, 29.63], [-2.91, 2.09, 29.91], [-5.1, 1.07, 30.05], [-1.73, 0.09, 27.77], [-9.0, 9.51, 26.49], [-7.33, 5.18, 48.6], [-4.03, 4.15, 48.02], [-6.23, 3.12, 45.84], [-5.13, 6.2, 45.89], [-7.32, 5.18, 46.0], [-4.03, 4.15, 43.63], [-7.32, 5.18, 42.99], [-4.03, 4.15, 40.59], [-0.75, 3.12, 39.95], [-5.13, 6.21, 37.78], [-6.22, 3.12, 37.78], [-4.03, 4.15, 37.78], [-7.32, 5.18, 35.6], [-4.03, 4.15, 34.96], [-7.32, 5.18, 32.56], [-4.03, 4.15, 31.92], [-6.17, 3.12, 29.62], [-5.17, 6.26, 29.85], [-7.32, 5.16, 29.99], [-4.25, 4.44, 27.42], [-0.2, 2.85, 27.17], [-2.95, 7.24, 48.6], [-10.6, 6.2, 48.02], [-1.85, 5.18, 45.84], [-0.75, 8.26, 45.89], [-2.94, 7.23, 46.0], [-10.6, 6.21, 43.63], [-2.94, 7.23, 42.99], [-10.6, 6.21, 40.59], [-7.32, 5.18, 39.95], [-0.75, 8.26, 37.78], [-1.84, 5.18, 37.78], [-10.6, 6.21, 37.78], [-2.94, 7.23, 35.6], [-10.6, 6.21, 34.96], [-2.94, 7.23, 32.56], [-10.6, 6.21, 31.92], [-1.93, 5.17, 29.44], [-0.72, 8.18, 29.56], [-2.94, 7.24, 29.98], [-10.57, 5.95, 27.46], [-7.62, 5.17, 27.18], [-0.76, 3.13, 48.6], [-8.41, 2.09, 48.02], [-10.61, 1.07, 45.84], [-9.51, 4.15, 45.89], [-0.75, 3.12, 46.0], [-8.41, 2.1, 43.63], [-0.75, 3.12, 42.99], [-8.41, 2.1, 40.59], [-5.13, 1.07, 39.95], [-9.51, 4.15, 37.78], [-10.6, 1.07, 37.78], [-8.41, 2.1, 37.78], [-0.75, 3.12, 35.6], [-8.42, 2.1, 34.96], [-0.75, 3.12, 32.56], [-8.41, 2.1, 31.92], [-10.66, 0.98, 29.88], [-9.51, 4.13, 29.96], [-0.74, 3.14, 29.88], [-8.23, 2.2, 27.44], [-4.18, 1.55, 26.39]], "relaxed_positions_A": [[-2.94, 5.03, 7.65], [-4.39, 2.45, 7.67], [-2.92, 10.17, 7.66], [-4.38, 7.61, 7.69], [-2.72, 3.22, 7.51], [-4.6, 0.65, 7.4], [-2.76, 8.36, 7.46], [-4.57, 5.85, 7.45], [-0.03, 0.0, 8.97], [-1.81, 7.72, 8.98], [-5.49, 5.15, 8.97], [-1.81, 2.59, 9.0], [-5.44, 8.32, 9.04], [-1.83, 5.78, 9.01], [-0.04, 3.2, 9.02], [-1.83, 0.69, 9.01], [-2.74, 5.14, 10.62], [-4.56, 2.58, 10.63], [-2.74, 0.01, 10.63], [-4.55, 7.72, 10.63], [-2.69, 3.17, 10.61], [-4.58, 0.63, 10.59], [-2.76, 8.34, 10.6], [-4.57, 5.81, 10.6], [0.0, 10.27, 12.19], [-1.82, 7.72, 12.19], [-5.47, 5.16, 12.19], [-1.82, 2.59, 12.19], [-5.43, 8.31, 12.19], [-1.82, 5.77, 12.19], [-0.03, 3.21, 12.19], [-1.82, 0.69, 12.19], [-2.74, 5.14, 13.77], [-4.56, 2.58, 13.77], [-2.73, 0.02, 13.77], [-4.56, 7.72, 13.77], [-2.7, 3.17, 13.77], [-4.56, 0.64, 13.77], [-2.77, 8.34, 13.77], [-4.55, 5.83, 13.77], [0.0, 10.27, 15.35], [-1.82, 7.72, 15.35], [-5.47, 5.16, 15.35], [-1.82, 2.59, 15.35], [-5.43, 8.31, 15.35], [-1.82, 5.77, 15.35], [-0.03, 3.21, 15.35], [-1.82, 0.69, 15.35], [-2.74, 5.14, 16.93], [-4.56, 2.58, 16.93], [-2.73, 0.02, 16.93], [-4.56, 7.72, 16.93], [-2.7, 3.17, 16.93], [-4.56, 0.64, 16.93], [-2.77, 8.34, 16.93], [-4.55, 5.83, 16.93], [0.0, 10.27, 18.51], [-1.82, 7.72, 18.51], [-5.47, 5.16, 18.51], [-1.82, 2.59, 18.51], [-5.43, 8.31, 18.51], [-1.82, 5.77, 18.51], [-0.03, 3.21, 18.51], [-1.82, 0.69, 18.51], [-2.73, 5.15, 20.09], [-4.58, 2.59, 20.08], [-2.74, 0.02, 20.06], [-4.56, 7.7, 20.07], [-2.72, 3.19, 20.04], [-4.57, 0.64, 20.07], [-2.77, 8.35, 20.06], [-4.56, 5.81, 20.11], [-10.95, 0.03, 21.71], [-1.74, 7.73, 21.57], [-5.48, 5.14, 21.71], [-1.83, 2.62, 21.57], [-5.43, 8.28, 21.63], [-1.78, 5.8, 21.65], [-0.03, 3.23, 21.69], [-1.82, 0.72, 21.61], [-2.71, 5.21, 23.26], [-4.65, 2.55, 23.18], [-2.82, 0.05, 23.14], [-4.47, 7.65, 23.16], [-2.81, 3.27, 23.07], [-4.63, 0.62, 23.14], [-2.72, 8.39, 23.14], [-4.54, 5.76, 23.31], [-0.44, 0.07, 24.78], [-1.49, 7.68, 24.41], [-5.35, 4.82, 24.93], [-1.74, 2.63, 24.35], [-5.18, 8.29, 24.71], [-1.87, 5.95, 24.82], [-0.17, 3.36, 24.8], [-2.1, 0.91, 24.67], [-8.41, 5.03, 7.65], [-9.87, 2.45, 7.67], [-8.39, 10.17, 7.66], [-9.86, 7.61, 7.69], [-8.2, 3.22, 7.51], [-10.07, 0.65, 7.4], [-8.24, 8.36, 7.46], [-10.05, 5.85, 7.45], [-5.5, 0.0, 8.97], [-7.28, 7.72, 8.98], [-0.01, 5.15, 8.97], [-7.29, 2.59, 9.0], [-10.91, 8.32, 9.04], [-7.3, 5.78, 9.01], [-5.52, 3.2, 9.02], [-7.3, 0.69, 9.01], [-8.22, 5.14, 10.62], [-10.03, 2.58, 10.63], [-8.21, 0.01, 10.63], [-10.03, 7.72, 10.63], [-8.17, 3.17, 10.61], [-10.05, 0.63, 10.59], [-8.24, 8.34, 10.6], [-10.04, 5.81, 10.6], [-5.47, 10.27, 12.19], [-7.3, 7.72, 12.19], [-10.94, 5.16, 12.19], [-7.3, 2.59, 12.19], [-10.91, 8.31, 12.19], [-7.3, 5.77, 12.19], [-5.51, 3.21, 12.19], [-7.29, 0.69, 12.19], [-8.21, 5.14, 13.77], [-10.04, 2.58, 13.77], [-8.2, 0.02, 13.77], [-10.03, 7.72, 13.77], [-8.17, 3.17, 13.77], [-10.04, 0.64, 13.77], [-8.25, 8.34, 13.77], [-10.03, 5.83, 13.77], [-5.47, 10.27, 15.35], [-7.3, 7.72, 15.35], [-10.94, 5.16, 15.35], [-7.3, 2.59, 15.35], [-10.91, 8.31, 15.35], [-7.3, 5.77, 15.35], [-5.51, 3.21, 15.35], [-7.29, 0.69, 15.35], [-8.21, 5.14, 16.93], [-10.04, 2.58, 16.93], [-8.2, 0.02, 16.93], [-10.03, 7.72, 16.93], [-8.17, 3.17, 16.93], [-10.04, 0.64, 16.93], [-8.25, 8.34, 16.93], [-10.03, 5.83, 16.93], [-5.47, 10.27, 18.51], [-7.3, 7.72, 18.51], [-10.94, 5.16, 18.51], [-7.3, 2.59, 18.51], [-10.91, 8.31, 18.51], [-7.3, 5.77, 18.51], [-5.51, 3.21, 18.51], [-7.29, 0.69, 18.51], [-8.21, 5.14, 20.12], [-10.04, 2.6, 20.1], [-8.23, 0.02, 20.08], [-10.0, 7.72, 20.09], [-8.19, 3.17, 20.1], [-10.05, 0.65, 20.1], [-8.22, 8.33, 20.12], [-10.03, 5.82, 20.12], [-5.54, 10.24, 21.57], [-7.29, 7.68, 21.74], [-10.9, 5.19, 21.76], [-7.35, 2.58, 21.72], [-10.83, 8.33, 21.69], [-7.32, 5.74, 21.72], [-5.57, 3.2, 21.62], [-7.36, 0.67, 21.68], [-8.16, 5.12, 23.41], [-10.05, 2.66, 23.34], [-8.29, 10.26, 23.28], [-9.91, 7.75, 23.32], [-8.19, 3.14, 23.37], [-10.12, 0.71, 23.37], [-8.12, 8.3, 23.41], [-10.0, 5.85, 23.41], [-5.73, 10.01, 24.41], [-6.9, 7.53, 25.04], [-0.05, 5.3, 25.09], [-7.3, 2.36, 24.93], [-10.86, 8.54, 24.75], [-7.09, 5.67, 24.89], [-5.54, 2.95, 24.78], [-7.34, 0.51, 24.85], [-9.46, 9.3, 48.55], [-6.16, 8.26, 47.98], [-8.36, 7.24, 45.8], [-7.26, 0.05, 45.85], [-9.45, 9.3, 45.96], [-6.16, 8.27, 43.59], [-9.45, 9.3, 42.95], [-6.16, 8.27, 40.55], [-2.88, 7.24, 39.91], [-7.26, 0.05, 37.73], [-8.35, 7.24, 37.74], [-6.16, 8.27, 37.73], [-9.45, 9.3, 35.56], [-6.16, 8.27, 34.92], [-9.45, 9.3, 32.52], [-6.16, 8.27, 31.88], [-8.41, 7.23, 29.81], [-7.22, 0.05, 29.68], [-9.42, 9.3, 29.97], [-6.53, 8.13, 27.55], [-3.64, 7.27, 26.54], [-5.08, 1.08, 48.55], [-1.78, 0.04, 47.98], [-3.98, 9.29, 45.8], [-2.88, 2.1, 45.85], [-5.07, 1.08, 45.96], [-1.78, 0.05, 43.59], [-5.07, 1.08, 42.95], [-1.78, 0.05, 40.55], [-9.45, 9.3, 39.91], [-2.88, 2.1, 37.73], [-3.97, 9.3, 37.74], [-1.78, 0.05, 37.73], [-5.07, 1.08, 35.56], [-1.78, 0.05, 34.92], [-5.07, 1.08, 32.52], [-1.78, 0.05, 31.88], [-3.89, 9.33, 29.61], [-2.84, 2.09, 29.9], [-5.02, 1.08, 29.95], [-1.58, 0.11, 27.67], [-9.0, 9.5, 26.54], [-7.27, 5.19, 48.55], [-3.97, 4.15, 47.98], [-6.17, 3.13, 45.8], [-5.07, 6.21, 45.85], [-7.26, 5.19, 45.96], [-3.97, 4.16, 43.59], [-7.26, 5.19, 42.95], [-3.97, 4.16, 40.55], [-0.69, 3.13, 39.91], [-5.07, 6.21, 37.73], [-6.16, 3.13, 37.74], [-3.97, 4.16, 37.73], [-7.26, 5.19, 35.56], [-3.97, 4.16, 34.92], [-7.26, 5.19, 32.52], [-3.97, 4.16, 31.88], [-6.13, 3.12, 29.64], [-5.11, 6.26, 29.86], [-7.27, 5.16, 29.94], [-4.25, 4.48, 27.37], [-0.14, 2.88, 27.18], [-2.89, 7.25, 48.55], [-10.54, 6.21, 47.98], [-1.79, 5.18, 45.8], [-0.69, 8.27, 45.85], [-2.88, 7.24, 45.96], [-10.54, 6.21, 43.59], [-2.88, 7.24, 42.95], [-10.54, 6.21, 40.55], [-7.26, 5.19, 39.91], [-0.69, 8.27, 37.73], [-1.78, 5.19, 37.74], [-10.54, 6.22, 37.73], [-2.88, 7.24, 35.56], [-10.54, 6.21, 34.92], [-2.88, 7.24, 32.52], [-10.54, 6.21, 31.88], [-1.88, 5.18, 29.42], [-0.65, 8.19, 29.55], [-2.89, 7.25, 29.89], [-10.5, 5.94, 27.43], [-7.55, 5.18, 27.21], [-0.7, 3.14, 48.55], [-8.35, 2.1, 47.98], [-10.55, 1.08, 45.8], [-9.45, 4.16, 45.85], [-0.69, 3.13, 45.96], [-8.35, 2.1, 43.59], [-0.69, 3.13, 42.95], [-8.35, 2.1, 40.55], [-5.07, 1.08, 39.91], [-9.45, 4.16, 37.73], [-10.54, 1.08, 37.74], [-8.35, 2.11, 37.73], [-0.69, 3.13, 35.56], [-8.36, 2.1, 34.92], [-0.69, 3.13, 32.52], [-8.35, 2.1, 31.88], [-10.56, 1.01, 29.88], [-9.46, 4.16, 29.95], [-0.69, 3.15, 29.83], [-8.18, 2.21, 27.43], [-4.26, 1.57, 26.47]], "largest_force_eV_per_A": 0.026}, "run_times": ["structure search with the learned potential PET-MAD and D3 (297 atoms): 937 s on 16 vCPUs (AMD EPYC).", "r²SCAN+rVV10 potentials and edges of a bulk crystal in our DFT code, 2 runs (7 to 8 atoms): 6 to 8 s each on 16 vCPUs (AMD EPYC, Intel Xeon).", "HSE06 band edges of a bulk crystal in our DFT code, 2 runs (7 to 8 atoms): 9 to 14 s each on 16 vCPUs (AMD EPYC, Intel Xeon).", "r²SCAN+rVV10 relaxation of a slab in our DFT code, 3 runs (105 to 297 atoms): 167 to 1,597 s each on 16 vCPUs (Intel Xeon).", "r²SCAN+rVV10 single point of a slab in our DFT code, 3 runs (105 to 297 atoms): 48 to 528 s each on 16 vCPUs (AMD EPYC, Intel Xeon)."]}